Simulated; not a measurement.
{"formula": "Ba3LaRhO6", "space_group": "R-3c", "property": "phonon spectrum", "method": {"name": "harmonic phonons by finite displacements in r²SCAN", "program": "The DFT code for the forces and phonopy 4.13 for the interpolation, with our own scripts for the force constants and sums", "known_error": "In our tests of r²SCAN on insulators without moments, the highest optical frequency at Γ, without any longitudinal shift, was typically 1.3% from the measured one (91 crystals) and the entropy at 298 K 1.2% (62), with nine in ten within about 6 and 4%, but one soft polar mode was 30% too low."}, "notes": ["The force constants are from frozen waves at 4 distinct wavevectors, on a superlattice that is at least 14 Å across.", "The LO–TO splitting is from Born charges and ε∞ found by perturbation theory with r²SCAN.", "The optical frequencies at Γ are without the shift of the longitudinal modes.", "The sums over the modes are given whether or not the crystal survives to each temperature, and leave out anharmonicity and thermal expansion.", "An instability between the calculated wavevectors could be missed, as could a weak one to a uniform strain.", "The Debye temperature is that of a Debye spectrum with the same mean frequency, and can lie far from the usual one, which rests on the sound waves.", "The dispersion's lines are in the reciprocal axes of the conventional cell, and run from Γ up to the wave that doubles the primitive cell. A point with * is interpolated, which is least sure for the lowest branches, and can make a real mode imaginary. At ζ = 0 the longitudinal modes have their shift for that direction.", "Wavevectors q are in the reciprocal axes of the conventional cell.", "The remaining notes are on the crystal's structure and ground state.", "In our tests on compounds of Rh, Ir, Pd, Pt or Au with oxygen or a halogen, the gap in r²SCAN was typically 30 to 50% narrower than HSE06's, which may itself be too wide."], "values": {"has_imaginary_modes": false, "highest_frequency_cm-1": 531, "optical_frequencies_at_gamma_cm-1": [76, 76, 85, 86, 87, 87, 87, 90, 90, 103, 110, 120, 120, 121, 121, 128, 136, 136, 140, 140, 148, 148, 158, 158, 174, 191, 192, 202, 202, 233, 233, 245, 270, 276, 276, 283, 283, 303, 303, 320, 320, 335, 335, 355, 355, 356, 356, 358, 359, 383, 399, 421, 421, 437, 437, 447, 454, 454, 462, 462, 478, 501, 519], "highest_longitudinal_frequency_at_gamma_cm-1": 531, "frequencies_at_zone_boundary_cm-1": {"q = (1/2, 0, 1/2)": [54, 54, 60, 60, 86, 86, 92, 92, 96, 96, 98, 98, 101, 101, 108, 108, 119, 119, 129, 129, 138, 138, 149, 149, 154, 154, 159, 159, 186, 186, 220, 220, 244, 244, 253, 253, 266, 266, 302, 302, 307, 307, 323, 323, 334, 334, 344, 344, 354, 354, 374, 374, 405, 405, 428, 428, 442, 442, 444, 444, 460, 460, 502, 502, 513, 513], "q = (0, 1/2, 1)": [66, 68, 75, 76, 78, 79, 81, 82, 90, 90, 98, 100, 100, 112, 115, 116, 117, 117, 124, 137, 141, 141, 141, 146, 147, 159, 173, 176, 181, 182, 201, 206, 220, 245, 248, 263, 273, 283, 286, 304, 307, 316, 319, 329, 330, 332, 338, 343, 350, 356, 371, 391, 405, 406, 424, 425, 434, 441, 455, 463, 466, 466, 482, 492, 519, 519], "q = (0, 0, 3/2)": [82, 82, 82, 82, 83, 83, 89, 89, 89, 89, 100, 100, 100, 100, 103, 103, 125, 125, 135, 135, 135, 135, 149, 149, 155, 155, 155, 155, 172, 172, 213, 213, 240, 240, 240, 240, 275, 275, 312, 312, 312, 312, 323, 323, 323, 323, 347, 347, 347, 347, 362, 362, 419, 419, 424, 424, 424, 424, 479, 479, 485, 485, 485, 485, 504, 504]}, "dispersion_cm-1": {"(ζ, 0, 0)": {"ζ = 0": [0, 0, 0, 76, 76, 85, 86, 87, 87, 87, 90, 90, 103, 110, 120, 120, 121, 123, 128, 136, 139, 140, 146, 148, 158, 158, 174, 191, 192, 202, 202, 204, 233, 233, 245, 270, 276, 276, 283, 284, 303, 309, 320, 320, 335, 335, 355, 355, 356, 356, 358, 359, 383, 399, 421, 437, 437, 447, 454, 454, 456, 462, 478, 501, 519, 531], "ζ = 3/4*": [65, 66, 68, 70, 82, 84, 86, 88, 92, 93, 94, 100, 100, 110, 110, 113, 118, 121, 124, 138, 140, 141, 143, 145, 154, 158, 173, 173, 177, 179, 201, 207, 223, 234, 255, 265, 273, 275, 294, 304, 309, 313, 328, 329, 334, 335, 337, 340, 340, 355, 368, 387, 407, 413, 422, 428, 430, 446, 453, 455, 469, 471, 480, 501, 512, 517], "ζ = 3/2": [66, 68, 75, 76, 78, 79, 81, 82, 90, 90, 98, 100, 100, 112, 115, 116, 117, 117, 124, 137, 141, 141, 141, 146, 147, 159, 173, 176, 181, 182, 201, 206, 220, 245, 248, 263, 273, 283, 286, 304, 307, 316, 319, 329, 330, 332, 338, 343, 350, 356, 371, 391, 405, 406, 424, 425, 434, 441, 455, 463, 466, 466, 482, 492, 519, 519]}, "(ζ, ζ, 0)": {"ζ = 0": [0, 0, 0, 76, 76, 85, 86, 87, 87, 87, 90, 90, 103, 110, 120, 120, 121, 123, 128, 136, 139, 140, 146, 148, 158, 158, 174, 191, 192, 202, 202, 204, 233, 233, 245, 270, 276, 276, 283, 284, 303, 309, 320, 320, 335, 335, 355, 355, 356, 356, 358, 359, 383, 399, 421, 437, 437, 447, 454, 454, 456, 462, 478, 501, 519, 531], "ζ = 1/3*": [49, 55, 71, 79, 80, 82, 84, 90, 92, 93, 96, 98, 100, 103, 104, 112, 120, 123, 128, 135, 140, 141, 144, 148, 152, 158, 176, 182, 184, 189, 198, 205, 223, 244, 247, 264, 269, 280, 289, 302, 310, 312, 318, 330, 330, 333, 337, 344, 347, 356, 367, 389, 400, 411, 426, 430, 434, 435, 449, 454, 467, 469, 481, 497, 519, 523], "ζ = 1/2": [66, 68, 75, 76, 78, 79, 81, 82, 90, 90, 98, 100, 100, 112, 115, 116, 117, 117, 124, 137, 141, 141, 141, 146, 147, 159, 173, 176, 181, 182, 201, 206, 220, 245, 248, 263, 273, 283, 286, 304, 307, 316, 319, 329, 330, 332, 338, 343, 350, 356, 371, 391, 405, 406, 424, 425, 434, 441, 455, 463, 466, 466, 482, 492, 519, 519]}, "(0, 0, ζ)": {"ζ = 0": [0, 0, 0, 76, 76, 85, 86, 87, 87, 87, 90, 90, 107, 110, 120, 120, 121, 121, 128, 136, 136, 140, 140, 148, 148, 158, 158, 174, 191, 192, 202, 233, 233, 245, 254, 270, 276, 276, 283, 283, 303, 303, 320, 320, 335, 335, 355, 355, 356, 356, 358, 383, 399, 421, 421, 437, 437, 447, 454, 454, 462, 462, 478, 501, 517, 519], "ζ = 3/4*": [52, 52, 78, 78, 78, 82, 82, 88, 88, 88, 95, 104, 105, 110, 112, 112, 120, 120, 137, 137, 139, 139, 144, 144, 150, 150, 165, 165, 175, 181, 212, 221, 229, 229, 261, 267, 267, 277, 298, 298, 314, 314, 328, 328, 331, 331, 341, 341, 355, 355, 366, 384, 412, 417, 417, 429, 429, 449, 451, 451, 455, 479, 493, 493, 511, 515], "ζ = 3/2": [82, 82, 82, 82, 83, 83, 89, 89, 89, 89, 100, 100, 100, 100, 103, 103, 125, 125, 135, 135, 135, 135, 149, 149, 155, 155, 155, 155, 172, 172, 213, 213, 240, 240, 240, 240, 275, 275, 312, 312, 312, 312, 323, 323, 323, 323, 347, 347, 347, 347, 362, 362, 419, 419, 424, 424, 424, 424, 479, 479, 485, 485, 485, 485, 504, 504]}}, "density_of_states": {"bin_width_cm-1": 40, "percent_of_modes": [1, 6, 19, 14, 6, 5, 7, 7, 12, 4, 8, 7, 5, 0]}, "mean_frequency_cm-1": 250, "mean_frequency_by_element_cm-1": {"Ba": 106, "La": 147, "Rh": 224, "O": 343}, "debye_temperature_of_the_mean_frequency_K": 479, "widest_gap_cm-1": 0, "zero_point_energy_meV_per_atom": 46.5, "vibrational_free_energy_meV_per_atom": {"50 K": 46, "100 K": 43, "200 K": 29, "298 K": 6, "600 K": -106, "1000 K": -312}, "vibrational_entropy_J_per_K_mol_atoms": {"50 K": 2.5, "100 K": 8.2, "200 K": 18.7, "298 K": 26.8, "600 K": 42.9, "1000 K": 55.4}, "isochoric_heat_capacity_J_per_K_mol_atoms": {"50 K": 5.3, "100 K": 11.5, "200 K": 18.7, "298 K": 21.6, "600 K": 24.0, "1000 K": 24.6}, "isochoric_specific_heat_at_298_K_J_per_g_K": 0.317, "mean_on_site_force_constant_N_per_m": {"Ba": 103, "La": 229, "Rh": 390, "O": 122}, "rms_displacement_along_one_axis_at_298_K_Å": {"Ba": 0.082, "La": 0.072, "Rh": 0.063, "O": 0.089}, "rms_displacement_along_one_axis_at_0_K_Å": {"Ba": 0.036, "La": 0.032, "Rh": 0.031, "O": 0.06}, "rms_displacement_by_axis_at_298_K_Å": {"Ba": {"c": 0.082, "perpendicular to c": 0.081}, "La": {"c": 0.064, "perpendicular to c": 0.075}, "Rh": {"c": 0.058, "perpendicular to c": 0.064}, "O": {"c": 0.083, "perpendicular to c": 0.092}}}, "structure": {"cell": {"a": 10.356, "c": 11.926}, "sites": [["Ba", "18e", 0.3692, 0, 0.25], ["La", "6a", 0, 0, 0.25], ["Rh", "6b", 0, 0, 0], ["O", "36f", 0.0203, 0.1736, 0.3934]], "relaxed_in": "r²SCAN", "starting_structure": "a guess, made by putting other elements into another crystal's structure, and relaxing or resizing it with learned potentials"}, "ground_state": {"method": "r²SCAN", "program": "dft", "energy_above_hull_meV_per_atom": 0, "magnetic_order": "none"}, "notes_on_the_results": {"notes": ["The zone's boundary is listed only where a wave doubles the cell. The softest mode there has 61% of its kinetic energy on Ba and 22% on La, and moves the atoms mostly perpendicular to c.", "The spectrum has no gap wider than 6 cm⁻¹."]}, "run_times": {"this_property": ["r²SCAN single point (22 atoms, 128 k-points): 38 s on 4 vCPUs (AMD EPYC).", "r²SCAN single point, 56 runs: from 30 s (22 atoms, 128 k-points) to 1.7 min (44 atoms, 64 k-points) on 16 vCPUs (AMD EPYC), summing to 51 min.", "r²SCAN DFPT permittivity and Born charges with their ground state (22 atoms, 54 k-points, further k-points of its own for the field's response): 20 s on 16 vCPUs (AMD EPYC).", "phonopy, phonon spectrum and thermal properties from given force constants (22 atoms): 4 s on 4 vCPUs (AMD EPYC).", "phonopy, phonon density of states from given force constants (22 atoms): 2 s on 4 vCPUs (AMD EPYC).", "phonopy, phonon dispersion from given force constants (22 atoms): 2 s on 4 vCPUs (AMD EPYC).", "Together these used 14 vCPU-hours."]}}